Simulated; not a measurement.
{"formula": "SrSnV2O8", "space_group": "C2/c", "property": "lattice thermal conductivity", "of": {"temperature_K": 300}, "method": {"name": "the phonons' Boltzmann equation with three-phonon, four-phonon and isotope scattering, and wave-like tunnelling between branches, on forces from r²SCAN", "program": "The DFT code, phono3py 4.13 and FourPhonon 1.3, with our own scripts for the force constants", "known_error": "In our test of r²SCAN near 300 K on 44 crystals that are bonded in three dimensions, it lay typically 13% above single crystals' measured values and 50% above polycrystals', and one in ten was off by a factor of 2."}, "notes": ["The crystal is taken as perfectly ordered, and any mixing of its elements on one kind of site, as in a solid solution, would usually lower the conductivity, and greatly if their masses differ widely.", "The conductivity is a mean over directions, for the perfect lattice as it is at 0 K, whether or not that survives to this temperature.", "The force constants were fitted to the forces in 70 randomly displaced supercells, with Born charges found by perturbation theory with r²SCAN.", "The strongest bonds set the cubic forces' share, which says little of a loosely held atom.", "The carriers' medians are weighted by the heat that each mode carries, and that of the free path needn't be the product of the other two. These medians follow whichever modes still carry the heat, so more scattering can raise them.", "Branches are counted from the lowest at each wavevector.", "The phonons' mesh has 270 wavevectors, and a listed mode's share of the heat is that of all its equivalent wavevectors together. The modes nearest Γ also stand for the longer waves that the mesh misses, so their shares, and those of the lowest frequencies, depend on the mesh. The four-phonon rates are sampled at random, so the lifetime and share of a mode that is scattered mostly that way can be far off.", "Tunnelling between branches is in the conductivity, and is left out of the shares of the heat and of the medians.", "An element's sites are numbered in the order in which the structure lists them.", "Wavevectors q are in the reciprocal axes of the conventional cell.", "The values leave out spin–orbit coupling.", "The remaining notes are on the crystal's structure and ground state.", "In our tests on thirteen oxides of pentavalent V, the gap in r²SCAN was from 13% narrower than the measured one to 30% wider, and more often wider."], "values": {"conductivity_W_per_m_K": 1.8, "conductivity_by_axis_W_per_m_K": {"a": 1.5, "b": 2.3, "c": 1.5}, "principal_conductivities_W_per_m_K": [1.4, 1.7, 2.3], "isotopically_pure_conductivity_W_per_m_K": 1.8, "conductivity_in_100_nm_grains_W_per_m_K": 1.5, "conductivity_by_axis_within_one_100_nm_grain_W_per_m_K": {"a": 1.3, "b": 2.0, "c": 1.3}, "frequency_below_which_heat_is_carried_in_100_nm_grains_cm-1": {"50%": 63, "90%": 358}, "percent_of_heat_by_the_lowest_three_branches_in_100_nm_grains": 52, "lattice_thermal_diffusivity_mm2_per_s": 0.88, "isochoric_heat_capacity_MJ_per_m3_K": 2.06, "heat_carriers": {"median_free_path_nm": 13, "median_speed_km_per_s": 2.5, "median_lifetime_ps": 3.9, "percent_of_heat_capacity_that_carries_half_the_heat": 0.89}, "frequency_below_which_heat_is_carried_cm-1": {"50%": 52, "90%": 320}, "percent_of_heat_by_frequency_cm-1": {"0 to 50": 49, "50 to 100": 24, "100 to 150": 7, "150 to 200": 4, "200 to 250": 3, "250 to 300": 2, "300 to 350": 3, "350 to 400": 2, "400 to 450": 1, "450 to 500": 1, "over 500": 5}, "percent_of_heat_by_branch": {"1": 21, "2": 25, "3": 14, "4": 3, "5": 2, "6": 3, "7 to 72": 31}, "modes_that_carry_the_most_heat": [{"branch": 2, "at": "q = (1/3, 1/9, 0)", "equivalent_wavevectors": 4, "frequency_cm-1": 30, "speed_km_per_s": 2.8, "lifetime_ps": 29, "percent_of_heat": 4.2}, {"branch": 2, "at": "q = (0, 1/9, 0)", "equivalent_wavevectors": 2, "frequency_cm-1": 23, "speed_km_per_s": 3.4, "lifetime_ps": 33, "percent_of_heat": 3.6}, {"branch": 2, "at": "q = (0, 0, 1/5)", "equivalent_wavevectors": 2, "frequency_cm-1": 26, "speed_km_per_s": 2.8, "lifetime_ps": 34, "percent_of_heat": 3.2}, {"branch": 1, "at": "q = (0, 0, 1/5)", "equivalent_wavevectors": 2, "frequency_cm-1": 22, "speed_km_per_s": 2.6, "lifetime_ps": 36, "percent_of_heat": 2.9}, {"branch": 1, "at": "q = (1/3, 1/9, −1/5)", "equivalent_wavevectors": 4, "frequency_cm-1": 28, "speed_km_per_s": 2.5, "lifetime_ps": 24, "percent_of_heat": 2.7}, {"branch": 3, "at": "q = (1/3, 0, 0)", "equivalent_wavevectors": 2, "frequency_cm-1": 38, "speed_km_per_s": 4.7, "lifetime_ps": 9.8, "percent_of_heat": 2.3}, {"branch": 1, "at": "q = (0, 1/9, 0)", "equivalent_wavevectors": 2, "frequency_cm-1": 18, "speed_km_per_s": 2.7, "lifetime_ps": 32, "percent_of_heat": 2.2}, {"branch": 3, "at": "q = (1/3, 0, −1/5)", "equivalent_wavevectors": 2, "frequency_cm-1": 33, "speed_km_per_s": 3.8, "lifetime_ps": 12, "percent_of_heat": 2.0}], "heat_capacity_weighted_anharmonic_linewidth_percent_of_frequency": 3.3, "cubic_forces_at_classical_thermal_displacements_percent_of_harmonic": 15, "four_phonon_percent_of_heat_carrying_phonons_scattering": 15, "tunnelling_percent_of_conductivity": 21}, "structure": {"cell": {"a": 16.718, "b": 5.669, "c": 8.583, "beta": 118.91}, "sites": [["Sr", "4e", 0, 0.6724, 0.25], ["Sn", "4c", 0.25, 0.25, 0], ["V", "8f", 0.1404, 0.2327, 0.2611], ["O", "8f", 0.0396, 0.2804, 0.087], ["O", "8f", 0.1375, 0.0408, 0.8557], ["O", "8f", 0.1589, 0.4722, 0.4033], ["O", "8f", 0.2254, 0.2254, 0.2083]], "relaxed_in": "r²SCAN", "starting_structure": "a guess, made by putting other elements into another crystal's structure, and relaxing or resizing it with learned potentials"}, "ground_state": {"method": "r²SCAN", "program": "dft", "energy_above_hull_meV_per_atom": 0, "magnetic_order": "none"}, "notes_on_the_results": {"notes": ["The direction of the lowest principal value lies 23° from c.", "The conductivity would be 17% higher without four-phonon scattering, and unchanged in the relaxation-time approximation.", "Our own correction for the longest sound waves, which phono3py's mesh samples poorly, gives 13% of the conductivity.", "The grains' walls are taken to scatter every phonon. The conductivity in grains includes 0.38 W/(m K) of tunnelling, which was calculated again with the walls' scattering added to the modes' widths. The values by axis within one grain include tunnelling.", "Tunnelling isn't calculated again for the mean values without four-phonon scattering and with one isotope of each element, but is held at 0.37 W/(m K).", "By the fitted force constants, the lowest optical mode at Γ is 61 cm⁻¹, moving the atoms mostly along b, with 68% of its kinetic energy on Sr and 26% on O (11% on O3); and the lowest mode of the waves that double the cell, at the zone-boundary point q = (1, 0, 0), is 43 cm⁻¹, moving the atoms mostly along c, with 41% of its kinetic energy on Sn, 32% on O (11% on O4) and 26% on V. A mode can be low because its atoms are heavy, so these shares needn't show which atom is held most loosely.", "A separate calculation of its harmonic spectrum, by frozen waves, found no imaginary mode at its own wavevectors."]}, "run_times": {"this_property": ["Drawing of randomly displaced supercells: 3 s on 4 vCPUs (AMD EPYC).", "r²SCAN single point, 74 runs: from 8 s (72 atoms, 4 k-points) to 37 s (120 atoms, 6 k-points) on 16 vCPUs (AMD EPYC), summing to 21 min.", "r²SCAN DFPT permittivity and Born charges with their ground state (24 atoms, 24 k-points, further k-points of its own for the field's response): 20 s on 16 vCPUs (AMD EPYC).", "phono3py and FourPhonon, phonon Boltzmann transport with three-phonon scattering and randomly sampled four-phonon processes, after a fit of force constants to given forces (24 atoms, 270 three-phonon q-points): 6.5 min on 16 vCPUs (AMD EPYC).", "Together these used 7.4 vCPU-hours."]}}